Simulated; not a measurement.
{"formula": "Mn2Co4AlGe", "space_group": "R-3m", "property": "magnetic ground state among collinear orders", "method": {"name": "r²SCAN", "program": "dft", "known_error": "On metals of V to Ni other than oxides and halides in our tests, it told rightly whether a magnet has a net moment or is an antiferromagnet in 82 of 96, made strong magnets' net moments 14% too large on average, and gave moments to 13 of 22 that have no magnetic order. Its competing phases and elements may have used any of our builds. Put on one zero, their energies agreed within 0.13 meV per atom in nine of ten, but about one magnetic run in fifty ended in another state."}, "notes": ["The moments are spins alone, and a site's is that within a sphere whose radius is about 0.4 of its atom's shortest bond.", "A label such as Co1 counts that element's sites, in the structure's order.", "The polarisation is averaged over about 0.1 eV.", "Moments that are too large can reverse the polarisation's sign, as they do in iron.", "In our tests r²SCAN made most magnetic metals' net moments too large, a few by over half. A weak moment can be several times too large, and even a large one may not be real."], "caution": "Some of these results are doubtful; see the notes after them.", "structure": {"cell": {"a": 4.011, "c": 19.653}, "sites": [["Mn", "6c", 0, 0, 0.2517], ["Co", "6c", 0, 0, 0.1258], ["Co", "6c", 0, 0, 0.376], ["Al", "3a", 0, 0, 0], ["Ge", "3b", 0, 0, 0.5]], "relaxed_in": "r²SCAN", "starting_structure": "a guess, made by putting other elements into another crystal's structure, and relaxing or resizing it with learned potentials"}, "values": {"magnetic_order": "ferromagnetic", "kind_of_order_is_decided_in_this_method": true, "net_moment_μB_per_formula_unit": 9.11, "magnetisation_T": 1.16, "site_moments_μB": {"Mn": 3.01, "Co1": 0.85, "Co2": 1.03, "Al": -0.1, "Ge": -0.05}, "spin_polarisation_at_fermi_level_percent": 70, "list_of_orders": [{"order": "parallel spins", "energy_meV_per_magnetic_atom": 0}, {"order": "spins opposed in none of the Co2–Mn pairs at 2.44 Å, 1/4 of the Co1–Mn pairs at 2.47 Å and all of the Co1–Co1 pairs at 2.82 Å (1.1 μB on Co)", "energy_meV_per_magnetic_atom": 38}, {"order": "spins opposed in 1/4 of the Co2–Mn pairs at 2.44 Å, none of the Co1–Mn pairs at 2.47 Å and none of the Co1–Co1 pairs at 2.82 Å", "energy_meV_per_magnetic_atom": 66}]}, "ground_state": {"method": "r²SCAN", "program": "dft", "energy_above_hull_meV_per_atom": 0}, "notes_on_the_results": {"notes": ["By their coarse meshes of k-points, the list's energies can be several meV off.", "This is the lowest state found from 33 collinear starts. The list's distances and energies, per Mn or Co atom, are from rougher runs with fewer k-points, on the structure relaxed from parallel spins. With the two compared states relaxed and with the full k-points, the best other state lies 27 meV per Mn or Co atom higher. The best other state turns over less often than the simplest orders do, as with two layers up and two down, or unevenly, as with one spin in four. Against parallel spins, the lowest of the simplest lies at +96 meV per Mn or Co atom with the full k-points. The list leaves out further states, from +110 up.", "It isn't a half-metal: the minority spin has a gap of 1.35 eV, but the Fermi level lies 0.21 eV below it."]}}